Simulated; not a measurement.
{"material": "C2/m CuAl(001) on F-43m ZnSe(100)", "family": "metals on semiconductors and insulators", "design": {"substrate": "ZnSe", "film": "CuAl", "fit": 1}, "method": "One abrupt interface between two stoichiometric slabs in vacuum, at 0 K, with the film strained to the substrate. Indices are on the axes of each space group's standard setting. Each crystal was relaxed beforehand in r²SCAN+rVV10 in VASP. The learned potential PET-MAD ranked its faces and endings, and with D3 chose the arrangement, and but for magnetic metals and some other magnets set the film's thinning and inner displacements and each slab's far face, which DFT holds as they are. r²SCAN+rVV10 in our DFT code (PAW, 480 eV, dipole correction) relaxed up to 6 Å on each side of the interface, and the same atoms of each slab alone, for up to three pairs of endings. The values are those of the pair with the highest work of separation less the cost of its two cuts, which is the potential's less what the bare slabs gain in DFT. Band edges are those of the unstrained bulk crystals in HSE06, plus any spin–orbit shift from r²SCAN in VASP, lined up by the atoms' potentials in each slab's middle, and followed to the interface along any field there.", "check_against_measurements": {"summary": "The barriers were compared with published measurements on 249 pairs, whatever face was measured and with a pair's two barriers related by its measured gap, and were 0.45 eV off for electrons and 0.53 for holes (root mean square), with the largest misses on wide gaps. Their differences between two substrates under one metal beat predicting none, though for electrons only narrowly without the gaps of over 5 eV, but those between two metals on one substrate didn't: they were 0.44 eV off against 0.38, though 70% of those measured at 0.2 eV or more had the right sign. The works were compared with those of 62 pairs, mostly from liquid drops on ceramics or glass and then raised by 28% (the median by which the solid metals' calculated surface energies exceed their liquids' measured surface tensions), and were 0.76 J/m² too high on average, most of all on nitrides, SiC and diamond, and their differences were worse than predicting none (1.04 against 0.54 J/m²). The dipole is unchecked. Where two metals' barriers were calculated to differ by 0.65 eV or more, the measured difference was typically a third of that, so a ranking of metals is the calculation's, and may not hold in real contacts. The 25 electron barriers that were calculated at 0.6 eV or less, with 1.5 eV or more for holes, were 0.5 eV too low on average. About a fifth of the library was added after this comparison: most of its magnets, ordered alloys and semimetals, every crystal of over 24 atoms, and those with Pr, Nd or a noble gas. Eleven electron barriers with those metals, seven of them Cr's, were then 0.77 eV off, or 0.43 without Cr on BN, which was 2.2 eV too low. Three more were stopped unfinished.", "properties": {"electron barrier": {"bar": "missed, with an error in a change of substrate of 0.63 eV, against a bar of 0.40 and 1.31 for predicting no change", "least_change_taken_as_resolved": "0.65 eV"}, "hole barrier": {"bar": "missed, with an error in a change of substrate of 0.80 eV, against a bar of 0.40 and 1.71 for predicting no change", "least_change_taken_as_resolved": "0.8 eV"}}, "failed": {"a barrier's change between two metals on one substrate": "an error of 0.44 eV, against a bar of 0.40 and 0.38 for predicting no change", "work of separation": "an error in a change of 1.04 J/m², against a bar of 0.45 and 0.54 for predicting no change"}}, "known_limit": "Against measurements of liquid metals on crystals with a gap, this method's works of separation did worse than predicting no change. They are those of ideal, clean faces, and can be many times the measured ones, above all on diamond, SiC and nitrides. Our DFT code often warns that a k-mesh, which is shifted off Γ, lacks the crystal's symmetry. For 107 bulk crystals with that warning, the HSE06 gaps were within 0.1 eV of VASP's. Its effect on the slabs is untested.", "warnings": ["Nothing tests how far the two crystals would react in time, or whether this interface could be grown. Other faces, endings or oxygen contents can give very different values."], "caution": "Some of these results are doubtful; see the notes after them.", "substrate": {"formula": "ZnSe", "space_group": "F-43m", "lattice_lengths_A": [5.645, 5.645, 5.645], "face": "(100)", "cells_in_the_ending": 2, "outer_planes_before_relaxing": "Zn, Se₂ at 1.4 Å, Zn₂ at 2.8 Å", "on_the_relaxed_bare_face": "each element's outermost atom lies at a depth of 0.0 Å for Zn and 0.1 Å for Se", "hse06_gap_eV": 2.34, "r2scan_rvv10_gap_without_spin_orbit_coupling_eV": 1.87, "spin_orbit_coupling_included": true, "bare_ionisation_energy_eV": 5.84, "bare_electron_affinity_eV": 3.5}, "film": {"formula": "CuAl", "space_group": "C2/m", "lattice_lengths_A": [11.932, 4.062, 6.834], "face": "(001)", "cells_in_the_ending": 1, "outer_planes_before_relaxing": "Cu₂, Al₂ at 1.4 Å, Al at 1.7 Å, Cu₂ at 3.0 Å", "on_the_relaxed_bare_face": "each element's outermost atom lies at a depth of 0.0 Å for Cu and 1.1 Å for Al", "note": "The lattice lengths are the unstrained crystal's, and the bare levels the strained film's.", "bare_work_function_eV": 4.46}, "fit": "4 cells of CuAl(001) on 6 of ZnSe(100), with [010] along [01-1], in 95.6 Å² and 204 atoms; the film is strained by +0.4% and −1.7% in the plane and +0.5% along its normal", "values": {"electron_barrier_eV": 1.21, "hole_barrier_eV": 1.14, "work_of_separation_J_per_m2": 1.15, "shortest_distance_across_A": 2.44, "interface_dipole_eV": -0.25}, "standard_errors": {}, "definitions": {"electron_barrier_eV": "The substrate's conduction edge less the Fermi level.", "hole_barrier_eV": "The Fermi level less the substrate's valence edge.", "work_of_separation_J_per_m2": "The energy to part the interface into two relaxed slabs, with the film still strained.", "shortest_distance_across_A": "The shortest distance between an atom of the substrate and one of the film.", "interface_dipole_eV": "How far joining raises the film's levels against the substrate's, from where a common vacuum level puts them."}, "search": ["the learned potential PET-MAD, with D3's dispersion, relaxed 48 placings of 6 pairs of endings, and has a work of separation of 1.22 J/m² for this one", "ZnSe(100) is made neutral by a partly filled outer plane, and ends, before relaxing and in 2 cells of its face, in Zn, Se₂ at 1.4 Å, Zn₂ at 2.8 Å", "CuAl ends, before relaxing and in one cell of its face, in Cu₂, Al₂ at 1.4 Å, Al at 1.7 Å, Cu₂ at 3.0 Å"], "other_endings": ["in the same DFT with CuAl ending in CuAl₂, Cu₂ at 1.3 Å, Al₂ at 2.7 Å, which ranks 0.14 J/m² behind: electron barrier 0.85 eV, hole barrier 1.49 eV, dipole −0.38 eV and work of separation 1.02 J/m², with a bare work function of 3.98 eV for CuAl and Cu–Zn nearest across (its joined cell's furthest atom, of Zn, moved 0.60 Å; less sure, for a rearranged bare slab)", "in the same DFT with CuAl ending in Cu₂, CuAl₂ at 1.3 Å, Cu₂ at 2.7 Å, which ranks 0.16 J/m² behind: electron barrier 1.30 eV, hole barrier 1.04 eV, dipole −0.01 eV and work of separation 1.11 J/m², with a bare work function of 4.80 eV for CuAl and Cu–Se nearest across (its joined cell's furthest atom, of Zn, moved 0.64 Å; less sure, for a rearranged bare slab)"], "bonding": "shortest distance across 2.44 Å (Cu–Se, the film's atom first); contacts within 1.17 times their covalent radii and 0.7 Å of both atoms' shortest: Cu–Se 4.2 per nm² at 2.44 Å, Cu–Zn 8.4 per nm² at 2.47–2.64 Å, Al–Zn 2.1 per nm² at 2.60–2.82 Å", "structure": {"cell_A": [[0.0, 7.983, 0.0], [-11.974, -3.991, 0.0], [0.0, 0.0, 48.0]], "symbols": "Zn Se Se Zn Zn Se Se Zn Zn Se Se Zn Zn Se Se Zn Zn Se Se Zn Zn Se Se Zn Zn Se Se Zn Zn Se Se Zn Zn Se Se Zn Zn Se Se Zn Zn Se Se Zn Zn Se Se Zn Zn Se Se Zn Zn Se Se Zn Zn Se Se Zn Zn Se Se Zn Zn Se Se Zn Zn Se Se Zn Zn Se Se Zn Zn Se Se Zn Zn Se Se Zn Al Cu Al Cu Cu Al Al Al Cu Cu Al Cu Al Cu Cu Al Al Al Cu Cu Al Cu Al Cu Cu Al Al Al Cu Cu Al Cu Al Cu Cu Al Al Al Cu Cu Al Cu Al Cu Cu Al Al Al Cu Cu Al Cu Al Cu Cu Al Al Al Cu Cu Al Cu Al Cu Cu Al Al Al Cu Cu Al Cu Al Cu Cu Al Al Al Cu Cu Al Cu Al Cu Cu Al Al Al Cu Cu Al Cu Al Cu Cu Al Al Al Cu Cu Al Cu Al Cu Cu Al Al Al Cu Cu Al Cu Al Cu Cu Al Al Al Cu Cu", "substrate_atoms": 84, "positions_from_the_learned_potential_A": [[-5.99, 2.0, 6.54], [-8.23, 2.0, 6.66], [-7.75, -2.0, 6.66], [-0.0, -0.0, 8.13], [-7.99, 3.99, 8.13], [-5.99, 3.98, 9.56], [-9.98, 4.0, 9.56], [-5.99, 2.0, 10.97], [-5.99, 5.99, 10.97], [-7.98, 2.0, 12.38], [-7.98, -2.0, 12.38], [0.0, 0.0, 13.79], [-7.98, 3.99, 13.79], [-5.99, 3.99, 15.2], [-9.98, 3.99, 15.2], [-9.98, -2.0, 16.61], [-9.98, 2.0, 16.61], [-7.98, 2.0, 18.02], [-7.98, -2.0, 18.02], [-0.03, 0.0, 19.44], [-7.97, 3.99, 19.42], [-5.98, 3.99, 20.83], [-9.98, 3.98, 20.82], [-9.98, -2.0, 22.21], [-9.98, 1.99, 22.22], [-7.95, 1.81, 23.57], [-7.95, -1.82, 23.57], [-8.01, 3.99, 24.53], [-9.98, -1.99, 6.54], [-0.25, 2.0, 6.66], [-11.74, 2.0, 6.66], [-4.0, 3.99, 8.13], [-0.0, 3.99, 8.13], [-9.98, -0.01, 9.56], [-2.0, 4.0, 9.56], [-9.98, -2.0, 10.97], [-9.98, 2.0, 10.97], [-0.0, 2.0, 12.38], [-0.0, 5.99, 12.38], [-3.99, 3.99, 13.79], [0.0, 3.99, 13.79], [-9.98, -0.0, 15.2], [-2.0, 3.99, 15.2], [-2.0, 5.99, 16.61], [-2.0, 2.0, 16.61], [0.0, 2.0, 18.02], [0.0, 5.99, 18.02], [-3.98, 3.99, 19.43], [-0.03, 3.99, 19.42], [-9.99, 0.0, 20.82], [-1.99, 3.99, 20.87], [-2.1, 5.98, 22.29], [-2.1, 2.0, 22.3], [-11.97, -2.18, 23.63], [-11.97, 2.17, 23.63], [-0.0, 3.99, 24.6], [-2.0, 5.99, 6.54], [-4.24, 5.99, 6.66], [-3.75, 2.0, 6.66], [-7.99, -0.0, 8.13], [-4.0, 0.0, 8.13], [-2.0, -0.01, 9.56], [-5.99, 0.01, 9.56], [-2.0, 5.99, 10.97], [-2.0, 2.0, 10.97], [-3.99, 5.99, 12.38], [-3.99, 2.0, 12.38], [-7.98, -0.0, 13.79], [-3.99, 0.0, 13.79], [-2.0, -0.0, 15.2], [-5.99, -0.0, 15.2], [-5.99, 2.0, 16.61], [-5.99, 5.99, 16.61], [-3.99, 5.99, 18.02], [-3.99, 2.0, 18.02], [-7.96, 0.0, 19.43], [-3.98, 0.0, 19.42], [-2.02, 0.0, 20.87], [-5.96, -0.0, 20.85], [-5.86, 2.0, 22.25], [-5.86, 5.98, 22.25], [-4.0, 5.8, 23.79], [-4.01, 2.18, 23.79], [-3.99, 0.0, 24.74], [-11.74, -0.0, 41.46], [-10.33, 2.0, 41.43], [-2.95, 5.99, 41.31], [-0.57, 5.99, 40.29], [-2.12, 3.99, 40.22], [-10.23, 1.99, 38.94], [-0.27, 3.99, 38.7], [-2.25, 5.98, 38.44], [-10.36, -0.0, 37.24], [-11.97, 1.99, 37.19], [-3.65, 3.99, 35.93], [-2.2, 5.98, 35.91], [-0.76, 3.99, 35.88], [-10.4, -0.01, 34.63], [-0.06, 5.99, 34.54], [-2.16, 5.97, 33.32], [-10.15, 2.0, 33.09], [-0.18, 4.0, 32.86], [-2.28, 3.98, 31.63], [-3.91, 5.99, 31.54], [-1.56, 5.98, 30.32], [-0.12, 3.99, 30.27], [-10.66, 2.0, 30.24], [-2.29, 3.99, 29.03], [-3.94, 6.0, 28.99], [-0.04, 3.99, 27.64], [-2.15, 5.99, 27.43], [-10.09, 1.99, 27.24], [-0.21, 6.01, 26.05], [-1.97, 3.99, 26.12], [-5.75, 2.0, 41.46], [-4.34, 3.99, 41.43], [-8.94, 3.99, 41.31], [-6.55, 3.99, 40.29], [-8.11, 1.99, 40.22], [-4.24, 3.99, 38.94], [-6.26, 1.99, 38.7], [-8.24, 3.99, 38.44], [-4.37, 1.99, 37.24], [-5.98, 3.99, 37.19], [-9.64, 1.99, 35.93], [-8.19, 3.99, 35.91], [-6.75, 1.99, 35.88], [-4.42, 1.99, 34.63], [-6.04, 4.0, 34.54], [-8.15, 3.97, 33.32], [-4.16, 3.99, 33.09], [-6.17, 2.01, 32.86], [-8.27, 1.98, 31.63], [-9.9, 4.0, 31.54], [-7.55, 3.99, 30.28], [-6.12, 1.99, 30.28], [-4.67, 3.99, 30.24], [-8.31, 2.0, 28.99], [-9.92, 3.99, 28.97], [-6.05, 1.99, 27.71], [-8.19, 3.99, 27.34], [-4.09, 3.99, 27.37], [-6.11, 3.98, 26.18], [-7.83, 1.96, 25.98], [-11.74, 3.99, 41.46], [-10.33, -2.0, 41.43], [-2.95, 2.0, 41.31], [-0.57, 1.99, 40.29], [-2.12, -0.0, 40.22], [-10.23, -2.0, 38.94], [-0.27, -0.0, 38.7], [-2.25, 1.99, 38.44], [-10.36, 3.99, 37.24], [-11.97, -2.0, 37.19], [-3.65, -0.0, 35.93], [-2.2, 1.99, 35.91], [-0.76, -0.0, 35.88], [-10.4, 3.98, 34.63], [-0.06, 2.0, 34.54], [-2.16, 1.98, 33.32], [-10.15, -2.0, 33.09], [-0.18, 0.01, 32.86], [-2.28, -0.01, 31.63], [-3.91, 2.0, 31.54], [-1.56, 1.99, 30.32], [-0.12, -0.0, 30.28], [-10.65, -2.0, 30.24], [-2.31, -0.0, 29.03], [-3.94, 1.98, 28.99], [-0.02, -0.0, 27.68], [-2.15, 1.99, 27.43], [-10.09, -2.0, 27.24], [-0.21, 1.97, 26.05], [-1.86, -0.0, 26.13], [-5.75, 5.99, 41.46], [-4.34, 0.0, 41.43], [-8.94, -0.0, 41.31], [-6.55, -0.0, 40.29], [-8.11, -2.0, 40.22], [-4.24, -0.0, 38.94], [-6.26, -2.0, 38.7], [-8.24, -0.0, 38.44], [-4.37, 5.98, 37.24], [-5.98, -0.0, 37.19], [-9.64, -2.0, 35.93], [-8.19, -0.0, 35.91], [-6.75, -2.0, 35.88], [-4.42, 5.98, 34.63], [-6.04, 0.01, 34.54], [-8.15, -0.02, 33.32], [-4.16, -0.0, 33.09], [-6.17, -1.98, 32.86], [-8.27, -2.01, 31.63], [-9.9, 0.01, 31.54], [-7.57, -0.01, 30.27], [-6.12, -2.0, 30.28], [-4.69, -0.0, 30.27], [-8.31, -2.01, 28.99], [-9.93, -0.0, 28.97], [-6.05, -2.0, 27.71], [-8.21, -0.0, 27.35], [-4.09, -0.0, 27.32], [-6.17, -0.01, 26.16], [-7.84, -1.97, 25.99]], "relaxed_positions_A": [[-5.99, 2.0, 6.54], [-8.23, 2.0, 6.66], [-7.75, -2.0, 6.66], [-0.0, -0.0, 8.13], [-7.99, 3.99, 8.13], [-5.99, 3.98, 9.56], [-9.98, 4.0, 9.56], [-5.99, 2.0, 10.97], [-5.99, 5.99, 10.97], [-7.98, 2.0, 12.38], [-7.98, -2.0, 12.38], [0.0, 0.0, 13.79], [-7.98, 3.99, 13.79], [-5.99, 3.99, 15.2], [-9.98, 3.99, 15.2], [-9.98, -2.0, 16.61], [-9.98, 2.0, 16.61], [-7.98, 2.0, 18.02], [-7.98, -2.0, 18.02], [-0.03, 0.0, 19.44], [-7.97, 3.99, 19.42], [-5.99, 3.99, 20.83], [-9.98, 3.99, 20.82], [-9.99, -2.0, 22.22], [-9.99, 1.99, 22.22], [-7.96, 1.8, 23.58], [-7.96, -1.8, 23.58], [-8.03, 3.99, 24.52], [-9.98, -1.99, 6.54], [-0.25, 2.0, 6.66], [-11.74, 2.0, 6.66], [-4.0, 3.99, 8.13], [-0.0, 3.99, 8.13], [-9.98, -0.01, 9.56], [-2.0, 4.0, 9.56], [-9.98, -2.0, 10.97], [-9.98, 2.0, 10.97], [0.0, 2.0, 12.38], [0.0, 5.99, 12.38], [-3.99, 3.99, 13.79], [0.0, 3.99, 13.79], [-9.98, 0.0, 15.2], [-2.0, 3.99, 15.2], [-2.0, 5.99, 16.61], [-2.0, 2.0, 16.61], [0.0, 2.0, 18.02], [0.0, 5.99, 18.02], [-3.99, 3.99, 19.44], [-0.04, 3.99, 19.43], [-10.0, -0.0, 20.82], [-2.0, 3.99, 20.87], [-2.13, 5.99, 22.29], [-2.13, 1.99, 22.29], [-11.99, -2.2, 23.63], [-11.99, 2.2, 23.63], [-0.04, 3.99, 24.55], [-2.0, 5.99, 6.54], [-4.24, 5.99, 6.66], [-3.75, 2.0, 6.66], [-7.99, -0.0, 8.13], [-4.0, 0.0, 8.13], [-2.0, -0.01, 9.56], [-5.99, 0.01, 9.56], [-2.0, 5.99, 10.97], [-2.0, 2.0, 10.97], [-3.99, 5.99, 12.38], [-3.99, 2.0, 12.38], [-7.98, 0.0, 13.79], [-3.99, 0.0, 13.79], [-2.0, 0.0, 15.2], [-5.99, 0.0, 15.2], [-5.99, 2.0, 16.61], [-5.99, 5.99, 16.61], [-3.99, 5.99, 18.02], [-3.99, 2.0, 18.02], [-7.98, -0.0, 19.43], [-3.99, -0.0, 19.42], [-2.02, -0.0, 20.86], [-5.97, -0.0, 20.82], [-5.87, 1.99, 22.24], [-5.87, 5.99, 22.23], [-4.04, 5.81, 23.78], [-4.03, 2.18, 23.78], [-3.95, 0.01, 24.75], [-11.72, 0.0, 41.5], [-10.31, 2.0, 41.48], [-2.93, 5.99, 41.36], [-0.55, 5.99, 40.33], [-2.1, 3.99, 40.26], [-10.21, 1.99, 38.99], [-0.25, 3.99, 38.74], [-2.23, 5.99, 38.49], [-10.34, -0.0, 37.28], [-11.95, 2.0, 37.23], [-3.63, 3.99, 35.98], [-2.18, 5.99, 35.95], [-0.74, 3.99, 35.93], [-10.38, -0.01, 34.68], [-0.04, 6.0, 34.59], [-2.14, 5.97, 33.37], [-10.13, 2.0, 33.13], [-0.16, 4.01, 32.9], [-2.26, 3.98, 31.67], [-3.89, 5.99, 31.59], [-1.56, 5.98, 30.35], [-0.1, 3.99, 30.3], [-10.61, 2.0, 30.26], [-2.26, 3.99, 29.06], [-3.94, 6.01, 29.01], [0.0, 3.98, 27.64], [-2.16, 5.99, 27.45], [-10.07, 1.99, 27.24], [-0.22, 6.0, 26.05], [-1.94, 3.99, 26.15], [-5.73, 2.0, 41.5], [-4.32, 3.99, 41.48], [-8.92, 3.99, 41.36], [-6.53, 3.99, 40.33], [-8.09, 2.0, 40.26], [-4.22, 3.99, 38.99], [-6.24, 2.0, 38.74], [-8.22, 3.99, 38.49], [-4.35, 2.0, 37.28], [-5.96, 3.99, 37.23], [-9.62, 2.0, 35.98], [-8.17, 3.99, 35.95], [-6.73, 2.0, 35.93], [-4.4, 1.99, 34.68], [-6.02, 4.0, 34.59], [-8.13, 3.97, 33.37], [-4.14, 3.99, 33.13], [-6.15, 2.01, 32.9], [-8.25, 1.99, 31.67], [-9.88, 4.0, 31.59], [-7.56, 3.99, 30.31], [-6.11, 2.0, 30.31], [-4.64, 3.99, 30.27], [-8.27, 2.0, 28.99], [-9.91, 3.99, 29.0], [-6.0, 1.99, 27.7], [-8.21, 3.99, 27.34], [-4.07, 3.99, 27.38], [-6.12, 3.99, 26.18], [-7.8, 1.98, 26.0], [-11.72, 3.99, 41.5], [-10.31, -1.99, 41.48], [-2.93, 2.0, 41.36], [-0.55, 2.0, 40.33], [-2.1, -0.0, 40.26], [-10.21, -2.0, 38.99], [-0.25, -0.0, 38.74], [-2.23, 1.99, 38.49], [-10.34, 3.99, 37.28], [-11.95, -2.0, 37.23], [-3.63, -0.0, 35.98], [-2.18, 1.99, 35.95], [-0.74, 0.0, 35.93], [-10.38, 3.98, 34.68], [-0.04, 2.0, 34.59], [-2.14, 1.98, 33.37], [-10.13, -1.99, 33.13], [-0.16, 0.01, 32.9], [-2.26, -0.01, 31.67], [-3.89, 2.0, 31.59], [-1.55, 1.99, 30.35], [-0.1, -0.0, 30.31], [-10.61, -1.99, 30.26], [-2.28, -0.01, 29.08], [-3.94, 1.97, 29.01], [0.01, -0.01, 27.69], [-2.15, 1.99, 27.45], [-10.07, -2.0, 27.24], [-0.22, 1.98, 26.05], [-1.85, -0.0, 26.14], [-5.73, 5.99, 41.5], [-4.32, 0.0, 41.48], [-8.92, 0.0, 41.36], [-6.53, -0.0, 40.33], [-8.09, -2.0, 40.26], [-4.22, -0.0, 38.99], [-6.24, -2.0, 38.74], [-8.22, -0.0, 38.49], [-4.35, 5.99, 37.28], [-5.96, -0.0, 37.23], [-9.62, -2.0, 35.98], [-8.17, -0.0, 35.95], [-6.73, -2.0, 35.93], [-4.4, 5.98, 34.68], [-6.02, 0.01, 34.59], [-8.13, -0.02, 33.37], [-4.14, 0.0, 33.13], [-6.15, -1.98, 32.9], [-8.25, -2.01, 31.67], [-9.88, 0.01, 31.59], [-7.57, -0.01, 30.29], [-6.11, -2.0, 30.31], [-4.67, 0.0, 30.31], [-8.27, -2.01, 28.99], [-9.93, -0.0, 29.0], [-6.0, -2.0, 27.7], [-8.24, -0.0, 27.35], [-4.07, -0.0, 27.35], [-6.18, -0.01, 26.17], [-7.81, -1.98, 26.0]], "largest_force_eV_per_A": 0.011}, "notes_on_the_results": {"warnings": ["ZnSe's bare levels, and so the dipole, are those of its partly filled plane, and may be far from a real surface's. So may the line-up, where the crystals hardly bond.", "Alone, the slab of ZnSe has rearranged, moving an atom of Zn by 1.2 Å. Its bare levels are that slab's, and the work is measured against it."]}, "run_times": ["structure search with the learned potential PET-MAD and D3 (204 atoms): 508 s on 16 vCPUs (AMD EPYC).", "r²SCAN+rVV10 potentials and edges of a bulk crystal in our DFT code (2 atoms): 5 s on 16 vCPUs (Intel Xeon).", "HSE06 band edges of a bulk crystal in our DFT code (2 atoms): 6 s on 16 vCPUs (AMD EPYC).", "r²SCAN+rVV10 relaxation of a slab in our DFT code, 7 runs (84 to 204 atoms): 93 to 612 s each on 16 vCPUs (AMD EPYC, Intel Xeon).", "r²SCAN+rVV10 single point of a slab in our DFT code, 3 runs (204 atoms): 395 to 524 s each on 60 vCPUs (Intel Xeon).", "r²SCAN+rVV10 single point of a slab in our DFT code, 4 runs (84 to 120 atoms): 100 to 229 s each on 16 vCPUs (AMD EPYC)."]}